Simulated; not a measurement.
{"series": "Selective deposition: each precursor on a layer of AcOH [acetic acid] on bare C54-TiSi₂(001)", "what_changes": "the precursor", "about": "These values are gathered from the members' own records, and the series may have further members that aren't given here. A pair of members is compared in the methods that have both. The methods disagree on it if two put it in opposite orders, each by more than any stated margin, and it's otherwise too close to tell if one is within that margin. Signs are counted likewise. A percentage is null where the mean size is within the margin. Agreement between methods doesn't show that they're right.", "quantities": [{"quantity": "the whole precursor's adsorption energy on the full layer, in eV", "methods_and_checks": ["Plane-wave PAW DFT on slabs in the DFT code. Learned potentials proposed the structures, r²SCAN+rVV10 converged them, and any other method is a single point on those. Energies have no zero-point terms. Each member has the fastest of its searched reactions, by transition-state theory at 250 °C and 10 Pa, so the sort can change along the series. A product can fall back until its by-product leaves, or until a further step uses it up, which is assumed to take a second. An H atom that splits off an arriving molecule on a metal is assumed not to return. The layer is one packing in a small periodic cell, on an ideal slab, and a missing molecule repeats in every cell. A real layer has a range of gaps, and boundaries and dirt, and can spread aside to make room. A co-reactant can also change it, as by hydrolysing a silane's remaining ligands. So these numbers don't say whether a real film grows. No barrier in a layer has been checked against a measurement. Forty cases on layers were searched again, from another seed and with twice the effort. In r²SCAN+rVV10, 76 bound states moved by 0.06 eV on average (5% of the binding), and three were lower by 0.2 to 0.9 eV. 126 reactions' tops moved by 0.15 eV (13% of their mean distance from the gas's level): 12 were lower by 0.2 to 1.3 eV, and 14 higher by 0.2 to 1.0. So the fastest rate at 250 °C moved over a hundredfold on 17 of 75 faces. Both searches share their potentials and their rules for sites, and can miss the same path. These are calculated steps on ideal slabs, and no forecast of whether or where a film grows, even where the methods agree. A rule that we built on such steps called 22 of 50 published cases of selective deposition rightly (44%), where always saying “no selectivity” gets 25."], "members": [{"member": "Hf(NMe₂)₄ [tetrakis(dimethylamido)hafnium]", "r²SCAN+rVV10": -1.02, "rev-vdW-DF2": -0.9, "optB88-vdW": -1.24}, {"member": "HfCl₄ [hafnium tetrachloride]", "r²SCAN+rVV10": -1.64, "rev-vdW-DF2": -1.44, "optB88-vdW": -1.66}, {"member": "MoCl₅ [molybdenum pentachloride]", "r²SCAN+rVV10": -1.81, "rev-vdW-DF2": -1.58, "optB88-vdW": -1.67}, {"member": "MoO₂Cl₂ [dichlorodioxomolybdenum]", "r²SCAN+rVV10": -2.15, "rev-vdW-DF2": -1.85, "optB88-vdW": -1.97}, {"member": "Ru(tmm)(CO)₃ [tricarbonyl(trimethylenemethane)ruthenium]", "r²SCAN+rVV10": -0.75, "rev-vdW-DF2": -0.62, "optB88-vdW": -0.89}], "agreement": {"margin": 0.1, "all methods": {"on_each_member's_sign": {"agree": 5, "disagree": 0}, "on_each_pair's_order": {"agree": 9, "disagree": 0, "too_close_to_tell": 1}}, "rev-vdW-DF2 against r²SCAN+rVV10": {"on_each_member's_sign": {"agree": 5, "disagree": 0}, "on_each_pair's_order": {"agree": 10, "disagree": 0}, "mean_difference": 0.196, "mean_absolute_difference_as_percent_of_the_mean_size": 13.3, "mean_absolute_difference_in_changes_between_members_as_percent_of_their_mean_size": 12.8}, "optB88-vdW against r²SCAN+rVV10": {"on_each_member's_sign": {"agree": 5, "disagree": 0}, "on_each_pair's_order": {"agree": 9, "disagree": 0, "too_close_to_tell": 1}, "mean_difference": -0.012, "mean_absolute_difference_as_percent_of_the_mean_size": 9.5, "mean_absolute_difference_in_changes_between_members_as_percent_of_their_mean_size": 30.1}}}, {"quantity": "the energy of the fastest reaction's top on the full layer, from the reactants, in eV", "methods_and_checks": ["Plane-wave PAW DFT on slabs in the DFT code. Learned potentials proposed the structures, r²SCAN+rVV10 converged them, and any other method is a single point on those. Energies have no zero-point terms. Each member has the fastest of its searched reactions, by transition-state theory at 250 °C and 10 Pa, so the sort can change along the series. A product can fall back until its by-product leaves, or until a further step uses it up, which is assumed to take a second. An H atom that splits off an arriving molecule on a metal is assumed not to return. The layer is one packing in a small periodic cell, on an ideal slab, and a missing molecule repeats in every cell. A real layer has a range of gaps, and boundaries and dirt, and can spread aside to make room. A co-reactant can also change it, as by hydrolysing a silane's remaining ligands. So these numbers don't say whether a real film grows. No barrier in a layer has been checked against a measurement. Forty cases on layers were searched again, from another seed and with twice the effort. In r²SCAN+rVV10, 76 bound states moved by 0.06 eV on average (5% of the binding), and three were lower by 0.2 to 0.9 eV. 126 reactions' tops moved by 0.15 eV (13% of their mean distance from the gas's level): 12 were lower by 0.2 to 1.3 eV, and 14 higher by 0.2 to 1.0. So the fastest rate at 250 °C moved over a hundredfold on 17 of 75 faces. Both searches share their potentials and their rules for sites, and can miss the same path. These are calculated steps on ideal slabs, and no forecast of whether or where a film grows, even where the methods agree. A rule that we built on such steps called 22 of 50 published cases of selective deposition rightly (44%), where always saying “no selectivity” gets 25."], "members": [{"member": "Hf(NMe₂)₄ [tetrakis(dimethylamido)hafnium]", "note": "[C₂H₃O₂]* + Hf(NMe₂)₄ → NMe₂* + [C₂H₃O₂]Hf(NMe₂)₃*, where the inhibitor's group is in square brackets. Its top is a constrained structure, and no saddle. Somewhere on its path other bonds changed too, or an inhibitor was pushed up.", "r²SCAN+rVV10": -0.37, "rev-vdW-DF2": -0.15, "optB88-vdW": -0.52}, {"member": "HfCl₄ [hafnium tetrachloride]", "note": "HfCl₄ → HfCl₃* + Cl*. Its top is a constrained structure, and no saddle.", "r²SCAN+rVV10": -1.14, "rev-vdW-DF2": -0.97, "optB88-vdW": -1.2}, {"member": "MoCl₅ [molybdenum pentachloride]", "note": "MoCl₅ → MoCl₄* + Cl*, where the product has changes beyond this equation (1 more Cl parted from the Mo). Somewhere on its path other bonds changed too, or an inhibitor was pushed up.", "r²SCAN+rVV10": -1.57, "rev-vdW-DF2": -1.5, "optB88-vdW": -1.55}, {"member": "MoO₂Cl₂ [dichlorodioxomolybdenum]", "note": "No further reaction was searched, since in the learned potential the precursor reacts freely with the face itself. The products of scission of its Mo–Cl bond didn't keep their bonds as DFT relaxed them."}, {"member": "Ru(tmm)(CO)₃ [tricarbonyl(trimethylenemethane)ruthenium]", "note": "[C₂H₃O₂]* + Ru(tmm)(CO)₃ → [C₂H₃O₂]Ru(tmm)(CO)₂* + CO, where the inhibitor's group is in square brackets.", "r²SCAN+rVV10": 1.13, "rev-vdW-DF2": 1.2, "optB88-vdW": 0.88}], "agreement": {"margin": 0.1, "all methods": {"on_each_member's_sign": {"agree": 4, "disagree": 0}, "on_each_pair's_order": {"agree": 6, "disagree": 0}}, "rev-vdW-DF2 against r²SCAN+rVV10": {"on_each_member's_sign": {"agree": 4, "disagree": 0}, "on_each_pair's_order": {"agree": 6, "disagree": 0}, "mean_difference": 0.133, "mean_absolute_difference_as_percent_of_the_mean_size": 12.6, "mean_absolute_difference_in_changes_between_members_as_percent_of_their_mean_size": 6.2}, "optB88-vdW against r²SCAN+rVV10": {"on_each_member's_sign": {"agree": 4, "disagree": 0}, "on_each_pair's_order": {"agree": 6, "disagree": 0}, "mean_difference": -0.11, "mean_absolute_difference_as_percent_of_the_mean_size": 11.4, "mean_absolute_difference_in_changes_between_members_as_percent_of_their_mean_size": 10.1}}}, {"quantity": "the whole precursor's adsorption energy on the layer with one molecule missing, in eV", "methods_and_checks": ["Plane-wave PAW DFT on slabs in the DFT code. Learned potentials proposed the structures, r²SCAN+rVV10 converged them, and any other method is a single point on those. Energies have no zero-point terms. Each member has the fastest of its searched reactions, by transition-state theory at 250 °C and 10 Pa, so the sort can change along the series. A product can fall back until its by-product leaves, or until a further step uses it up, which is assumed to take a second. An H atom that splits off an arriving molecule on a metal is assumed not to return. The layer is one packing in a small periodic cell, on an ideal slab, and a missing molecule repeats in every cell. A real layer has a range of gaps, and boundaries and dirt, and can spread aside to make room. A co-reactant can also change it, as by hydrolysing a silane's remaining ligands. So these numbers don't say whether a real film grows. No barrier in a layer has been checked against a measurement. Forty cases on layers were searched again, from another seed and with twice the effort. In r²SCAN+rVV10, 76 bound states moved by 0.06 eV on average (5% of the binding), and three were lower by 0.2 to 0.9 eV. 126 reactions' tops moved by 0.15 eV (13% of their mean distance from the gas's level): 12 were lower by 0.2 to 1.3 eV, and 14 higher by 0.2 to 1.0. So the fastest rate at 250 °C moved over a hundredfold on 17 of 75 faces. Both searches share their potentials and their rules for sites, and can miss the same path. These are calculated steps on ideal slabs, and no forecast of whether or where a film grows, even where the methods agree. A rule that we built on such steps called 22 of 50 published cases of selective deposition rightly (44%), where always saying “no selectivity” gets 25."], "members": [{"member": "Hf(NMe₂)₄ [tetrakis(dimethylamido)hafnium]", "r²SCAN+rVV10": -2.31, "rev-vdW-DF2": -1.96, "optB88-vdW": -2.25}, {"member": "HfCl₄ [hafnium tetrachloride]", "r²SCAN+rVV10": -2.48, "rev-vdW-DF2": -2.23, "optB88-vdW": -2.36}, {"member": "MoCl₅ [molybdenum pentachloride]", "r²SCAN+rVV10": -4.09, "rev-vdW-DF2": -3.77, "optB88-vdW": -3.85}, {"member": "MoO₂Cl₂ [dichlorodioxomolybdenum]", "r²SCAN+rVV10": -3.13, "rev-vdW-DF2": -2.82, "optB88-vdW": -2.96}, {"member": "Ru(tmm)(CO)₃ [tricarbonyl(trimethylenemethane)ruthenium]", "r²SCAN+rVV10": -0.72, "rev-vdW-DF2": -0.6, "optB88-vdW": -0.85}], "agreement": {"margin": 0.1, "all methods": {"on_each_member's_sign": {"agree": 5, "disagree": 0}, "on_each_pair's_order": {"agree": 10, "disagree": 0}}, "rev-vdW-DF2 against r²SCAN+rVV10": {"on_each_member's_sign": {"agree": 5, "disagree": 0}, "on_each_pair's_order": {"agree": 10, "disagree": 0}, "mean_difference": 0.27, "mean_absolute_difference_as_percent_of_the_mean_size": 10.6, "mean_absolute_difference_in_changes_between_members_as_percent_of_their_mean_size": 7.0}, "optB88-vdW against r²SCAN+rVV10": {"on_each_member's_sign": {"agree": 5, "disagree": 0}, "on_each_pair's_order": {"agree": 10, "disagree": 0}, "mean_difference": 0.092, "mean_absolute_difference_as_percent_of_the_mean_size": 5.7, "mean_absolute_difference_in_changes_between_members_as_percent_of_their_mean_size": 11.2}}}, {"quantity": "the energy of the fastest reaction's top on the layer with one molecule missing, from the reactants, in eV", "methods_and_checks": ["Plane-wave PAW DFT on slabs in the DFT code. Learned potentials proposed the structures, r²SCAN+rVV10 converged them, and any other method is a single point on those. Energies have no zero-point terms. Each member has the fastest of its searched reactions, by transition-state theory at 250 °C and 10 Pa, so the sort can change along the series. A product can fall back until its by-product leaves, or until a further step uses it up, which is assumed to take a second. An H atom that splits off an arriving molecule on a metal is assumed not to return. The layer is one packing in a small periodic cell, on an ideal slab, and a missing molecule repeats in every cell. A real layer has a range of gaps, and boundaries and dirt, and can spread aside to make room. A co-reactant can also change it, as by hydrolysing a silane's remaining ligands. So these numbers don't say whether a real film grows. No barrier in a layer has been checked against a measurement. Forty cases on layers were searched again, from another seed and with twice the effort. In r²SCAN+rVV10, 76 bound states moved by 0.06 eV on average (5% of the binding), and three were lower by 0.2 to 0.9 eV. 126 reactions' tops moved by 0.15 eV (13% of their mean distance from the gas's level): 12 were lower by 0.2 to 1.3 eV, and 14 higher by 0.2 to 1.0. So the fastest rate at 250 °C moved over a hundredfold on 17 of 75 faces. Both searches share their potentials and their rules for sites, and can miss the same path. These are calculated steps on ideal slabs, and no forecast of whether or where a film grows, even where the methods agree. A rule that we built on such steps called 22 of 50 published cases of selective deposition rightly (44%), where always saying “no selectivity” gets 25."], "members": [{"member": "Hf(NMe₂)₄ [tetrakis(dimethylamido)hafnium]", "note": "Hf(NMe₂)₄ → C₈H₂₃HfN₄* + H*, by C–H scission. Somewhere on its path other bonds changed too, or an inhibitor was pushed up.", "r²SCAN+rVV10": -0.62, "rev-vdW-DF2": -0.41, "optB88-vdW": -0.61}, {"member": "HfCl₄ [hafnium tetrachloride]", "note": "No further reaction was searched, since in the learned potential the precursor reacts freely with the face itself. The products of scission of its Hf–Cl bond didn't keep their bonds as DFT relaxed them."}, {"member": "MoCl₅ [molybdenum pentachloride]", "note": "MoCl₅ → its products* (Mo–Cl parted). It's taken to have no barrier, which DFT didn't test."}, {"member": "MoO₂Cl₂ [dichlorodioxomolybdenum]", "note": "MoO₂Cl₂ → its products* (Mo–Cl parted). It's taken to have no barrier, which DFT didn't test."}, {"member": "Ru(tmm)(CO)₃ [tricarbonyl(trimethylenemethane)ruthenium]", "note": "[C₂H₃O₂]* + Ru(tmm)(CO)₃ → [C₂H₃O₂]Ru(tmm)(CO)₂* + CO, where the inhibitor's group is in square brackets.", "r²SCAN+rVV10": 0.43, "rev-vdW-DF2": 0.56, "optB88-vdW": 0.33}], "agreement": {"margin": 0.1, "all methods": {"on_each_member's_sign": {"agree": 2, "disagree": 0}, "on_each_pair's_order": {"agree": 1, "disagree": 0}}, "rev-vdW-DF2 against r²SCAN+rVV10": {"on_each_member's_sign": {"agree": 2, "disagree": 0}, "on_each_pair's_order": {"agree": 1, "disagree": 0}, "mean_difference": 0.17, "mean_absolute_difference_as_percent_of_the_mean_size": 32.4, "mean_absolute_difference_in_changes_between_members_as_percent_of_their_mean_size": 7.6}, "optB88-vdW against r²SCAN+rVV10": {"on_each_member's_sign": {"agree": 2, "disagree": 0}, "on_each_pair's_order": {"agree": 1, "disagree": 0}, "mean_difference": -0.045, "mean_absolute_difference_as_percent_of_the_mean_size": 10.5, "mean_absolute_difference_in_changes_between_members_as_percent_of_their_mean_size": 10.5}}}]}